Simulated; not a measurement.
{"formula": "SrAl2C2", "space_group": "P-3m1", "property": "elastic stiffness", "method": {"name": "r²SCAN, from the stresses under strains of about 1% with the atoms relaxed, at 0 K", "program": "dft", "known_error": "In our tests of r²SCAN on semiconductors and insulators without moments, the bulk modulus was typically 6% from the measured one (167 crystals), and the shear modulus 4%, mostly too high (57)."}, "notes": ["The constants are the independent ones, in Voigt's notation, with x along a and y in the plane of a and b.", "The first three moduli are a polycrystal's, as Hill's means of Reuss's and Voigt's bounds, and they give the sound speeds and the Debye temperature. The hydrostatic bulk modulus is a single crystal's, in the limit of zero pressure. The minimum conductivity is Cahill's estimate of what vibrations alone would carry in the same solid fully disordered, at high temperature, and isn't the crystal's.", "An elastically stable crystal can still have unstable vibrations."], "values": {"bulk_modulus_GPa": 122, "shear_modulus_GPa": 108, "young_modulus_GPa": 250, "poisson_ratio": 0.16, "elastically_stable": true, "elastic_constants_GPa": {"C11": 274, "C12": 45.8, "C13": 47.6, "C33": 269, "C44": 101, "C14": -6.9}, "density_g_per_cm3": 3.89, "hydrostatic_bulk_modulus_GPa": 122, "bulk_modulus_bounds_GPa": [122, 122], "shear_modulus_bounds_GPa": [108, 108], "universal_anisotropy_index": 0.03, "bulk_over_shear_modulus": 1.13, "young_moduli_along_x_y_z_GPa": [260, 260, 255], "linear_compressibilities_along_x_y_z_per_TPa": [2.71, 2.71, 2.76], "longitudinal_sound_speed_km_per_s": 8.27, "transverse_sound_speed_km_per_s": 5.27, "mean_sound_speed_km_per_s": 5.79, "debye_temperature_K": 713, "minimum_lattice_thermal_conductivity_W_per_m_K": 1.8}, "structure": {"cell": {"a": 3.519, "c": 6.584}, "sites": [["Sr", "1a", 0, 0, 0], ["Al", "2d", "1/3", "2/3", 0.3732], ["C", "2d", "1/3", "2/3", 0.6987]], "relaxed_in": "r²SCAN", "starting_structure": "a guess, made by putting other elements into another crystal's structure, and relaxing or resizing it with learned potentials"}, "ground_state": {"method": "r²SCAN", "program": "dft", "energy_above_hull_meV_per_atom": 0, "magnetic_order": "none"}, "notes_on_the_results": {"notes": ["The remaining notes are on the crystal's structure and ground state.", "At its size, the gap in r²SCAN is typically 20 to 40% too narrow, by our tests, and can be under half the real one."]}, "run_times": {"this_property": ["r²SCAN relaxation in a fixed cell for the elastic constants, 4 runs (5 atoms, 972 k-points): from 9 s (3 steps) to 12 s (4 steps) on 16 vCPUs, summing to 42 s."]}}